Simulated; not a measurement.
{"formula": "FrCeAgTe3", "space_group": "P2_1/m", "property": "electric field gradients and quadrupole couplings", "method": {"name": "r²SCAN+rVV10", "program": "dft", "known_error": "In our tests on 74 crystals, 83 quadrupole couplings of various elements lay typically 10% from the measured ones, and within 25% four times in five, though small ones can be far off."}, "notes": ["The gradients are for atoms at rest. Vzz is the tensor's principal value of largest size. A site's number counts its element's sites in the structure's order.", "Spin–orbit coupling is left out, which can move the gradients at and beside Ce and Te. In our tests it moved some heavy elements' by next to nothing, and Bi's in Bi₂Se₃ by over half.", "We haven't compared a gradient at Fr with measurement, so the known error doesn't cover it.", "The remaining notes are on the crystal's structure and ground state.", "Nearly all the compounds of Fr from which the hull is built are copies of like elements' compounds, so a missing competing phase is likelier than usual.", "r²SCAN leaves the 4f electron of trivalent Ce at the Fermi level, which can make an insulator a metal. A partly filled 4f shell has several states in r²SCAN, and a calculation can end in one that is up to 0.1 eV per atom above the lowest.", "The ground state's two gaps alone don't show whether spin–orbit coupling has inverted the bands.", "r²SCAN+rVV10 puts Cu's and Ag's filled d levels too high, so such a compound's gap is typically 0.6 to 1.1 eV too narrow, and can close."], "caution": "Some of these results are doubtful; see the notes after them.", "structure": {"cell": {"a": 10.057, "b": 4.543, "c": 10.906, "beta": 112.1}, "sites": [["Fr", "2e", 0.2268, 0.25, 0.2625], ["Ag", "2e", 0.0796, 0.25, 0.5959], ["Ce", "2e", 0.6881, 0.25, 0.1558], ["Te", "2e", 0.1153, 0.25, 0.8661], ["Te", "2e", 0.5265, 0.25, 0.8494], ["Te", "2e", 0.7746, 0.25, 0.4509]], "relaxed_in": "r²SCAN+rVV10", "starting_structure": "a guess, made by putting other elements into another crystal's structure, with its cell estimated from like compounds, by learned potentials and a fit to DFT's volumes"}, "values": {"sites": {"Fr": {"Vzz_1e21_V_per_m2": -9.6, "asymmetry": 0.68}, "Ag": {"Vzz_1e21_V_per_m2": 1.47, "asymmetry": 0.62, "Vzz_axis": "towards a neighbouring Te"}, "Ce": {"Vzz_1e21_V_per_m2": null}, "Te1": {"Vzz_1e21_V_per_m2": 14.6, "asymmetry": 0.05}, "Te2": {"Vzz_1e21_V_per_m2": 1.51, "asymmetry": 0.96}, "Te3": {"Vzz_1e21_V_per_m2": -19.1, "asymmetry": 0.39}}}, "ground_state": {"method": "r²SCAN+rVV10", "program": "dft", "energy_above_hull_meV_per_atom": 38, "magnetic_order": "none"}, "notes_on_the_results": {"notes": ["In 10²¹ V/m², Vzz comes out as +5.7 (asymmetry 0.70) at Ce. That isn't given as a value, since the f shell may be partly filled, and this calculation can't be relied on for which of its orbitals are filled.", "By Löwdin's projections, Ag's d orbitals hold 9.87 electrons, and dxy + dx²−y² − (dxz + dyz)/2 − dz² is +0.01, with z along the axis of Vzz. These counts move charge from anions to cations, so they compare only between sites with like neighbours, and to about 0.03 electron. A positive imbalance makes Vzz more positive, but uneven p orbitals, which aren't counted, often outweigh it.", "Where the asymmetry is near 1, Vzz's sign and axis say little.", "The remaining notes are on the crystal's structure and ground state.", "Its Ce comes out tetravalent, with no moment, which is doubtful in a compound without N, O, F or Cl: in our tests Ce was trivalent in all 30 such compounds that had a gap and a measured structure, though most of their formulas ask for that. So the real crystal, if it exists, may have moments on Ce, and then a narrower gap or none, whatever the method's usual error."]}, "run_times": {"this_property": ["r²SCAN+rVV10 single point with electric field gradients (12 atoms, 80 k-points): 29 s on 16 vCPUs (Intel Xeon).", "r²SCAN+rVV10 single point (12 atoms, 80 k-points): 38 s on 16 vCPUs (Intel Xeon).", "Together these used 18 vCPU-minutes."]}}